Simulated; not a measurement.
{"material": "amorphous Si₆₉Ta₂₁Ti₁₀ oxynitride with 29% N", "family": "silicate, aluminate and oxynitride glasses", "design": {"Al": 0, "Mg": 0, "Sr": 0, "La": 0, "Y": 0, "Sc": 0, "Ta": 21, "Ti": 10, "nitrogen": 29}, "nominal_atomic_percent": {"Si": 24.31, "Ta": 7.4, "Ti": 3.52, "O": 45.99, "N": 18.78}, "method": "One small cell of this glass, which a learned potential quenched from the melt. r²SCAN in the DFT code relaxed the atoms without spin, in a cell whose volume the potential had set, and HSE06 was run on the result. A gap lies between a cell's highest filled and lowest empty levels at Γ, so tail and defect states count. The formation energy is from the elements' crystals and O₂ and N₂ molecules, with no correction. The quench is many orders of magnitude faster than any real melt's, and the glass has no hydrogen or pores, so a deposited film may be denser or lighter. This composition may crystallise, unmix or lose nitrogen when it is really melted.", "check_against_measurements": "None of these values has been checked against measurements.", "atoms_in_the_cell": {"N": 14, "O": 36, "Si": 18, "Ta": 6, "Ti": 3}, "shows_crystalline_order": false, "formation_energy_ev_per_atom": -2.348, "r2scan_gap_ev": 2.214, "hse06_gap_ev": 3.267, "relaxation": {"converged": true, "steps": 9, "energy_change_ev": -0.291, "largest_force_left_ev_per_angstrom": 0.026}, "structure_from_the_learned_potential": {"cubic_cell_side_angstrom": 10.233, "positions_angstrom": {"N": [[8.205, 0.974, 6.775], [0.416, 8.592, 4.19], [2.286, 10.112, 4.962], [9.837, 5.47, 3.593], [0.967, 4.614, 5.992], [6.022, 1.65, 8.592], [3.255, 5.967, 0.581], [6.412, 9.941, 1.823], [5.382, 7.312, 2.446], [3.06, 4.731, 8.083], [7.256, 1.474, 4.055], [5.439, 9.551, 7.718], [7.975, 5.827, 6.349], [9.55, 5.234, 0.819]], "O": [[0.758, 1.425, 0.165], [8.093, 10.105, 9.81], [5.658, 8.184, 10.008], [6.347, 9.168, 4.353], [1.083, 0.61, 2.584], [2.923, 7.507, 4.121], [8.637, 3.207, 5.045], [1.184, 7.114, 1.832], [0.174, 3.068, 2.273], [1.815, 4.079, 10.107], [7.919, 3.828, 2.54], [8.962, 8.646, 1.609], [4.205, 1.315, 6.396], [7.978, 8.45, 7.559], [3.665, 8.759, 1.44], [5.719, 6.807, 5.054], [2.861, 5.17, 3.149], [2.782, 2.513, 4.577], [4.812, 3.796, 9.933], [4.63, 0.834, 3.769], [5.912, 6.853, 7.736], [9.784, 4.385, 8.508], [1.288, 9.354, 8.504], [4.009, 4.904, 5.713], [8.859, 1.028, 1.739], [8.098, 6.292, 9.069], [9.943, 0.993, 4.717], [5.994, 4.132, 7.586], [6.223, 4.044, 4.556], [3.421, 0.898, 8.912], [3.497, 7.803, 8.429], [1.275, 2.136, 7.644], [7.912, 7.257, 3.557], [7.482, 3.775, 9.722], [1.091, 6.799, 8.965], [1.771, 7.753, 6.487]], "Si": [[9.45, 4.394, 2.286], [7.618, 6.901, 7.66], [6.148, 0.287, 3.488], [8.523, 1.463, 5.27], [6.086, 3.294, 8.989], [8.681, 4.877, 9.608], [7.365, 3.162, 3.881], [5.071, 8.092, 8.476], [4.695, 0.846, 7.898], [6.347, 7.617, 3.828], [1.971, 8.399, 5.031], [0.819, 0.059, 4.062], [3.414, 4.632, 9.732], [5.305, 8.646, 1.308], [3.515, 1.077, 4.941], [8.056, 9.958, 1.182], [0.157, 1.565, 1.653], [1.92, 7.91, 8.1]], "Ta": [[1.347, 4.006, 7.901], [5.926, 5.201, 6.04], [9.723, 7.447, 2.927], [2.547, 4.362, 4.782], [3.385, 6.935, 2.26], [7.329, 0.036, 8.079]], "Ti": [[1.614, 0.855, 8.907], [1.203, 5.929, 0.347], [9.414, 4.984, 5.395]]}}, "structure_relaxed_by_dft": {"cubic_cell_side_angstrom": 10.233, "positions_angstrom": {"N": [[8.295, 1.045, 6.872], [0.438, 8.558, 4.121], [2.261, 10.099, 4.964], [9.812, 5.462, 3.605], [0.989, 4.634, 5.984], [6.004, 1.665, 8.604], [3.237, 5.962, 0.542], [6.406, 9.952, 1.839], [5.39, 7.346, 2.408], [3.056, 4.53, 8.093], [7.228, 1.467, 4.11], [5.458, 9.58, 7.66], [7.991, 5.838, 6.354], [9.519, 5.302, 0.875]], "O": [[0.754, 1.396, 0.161], [8.106, 10.147, 9.826], [5.669, 8.252, 9.972], [6.326, 9.162, 4.381], [1.095, 0.62, 2.581], [2.983, 7.553, 4.077], [8.666, 3.187, 5.045], [1.232, 7.108, 1.825], [0.171, 3.075, 2.251], [1.77, 4.115, 10.117], [7.894, 3.805, 2.556], [8.985, 8.699, 1.617], [4.154, 1.328, 6.419], [7.995, 8.477, 7.572], [3.658, 8.761, 1.376], [5.721, 6.785, 5.006], [2.821, 5.171, 3.146], [2.778, 2.504, 4.559], [4.79, 3.757, 9.996], [4.614, 0.813, 3.795], [5.936, 6.873, 7.717], [9.751, 4.353, 8.588], [1.278, 9.326, 8.429], [4.015, 4.939, 5.696], [8.853, 1.056, 1.76], [8.104, 6.319, 9.088], [9.901, 0.933, 4.705], [5.977, 4.152, 7.617], [6.271, 4.057, 4.631], [3.412, 0.823, 8.933], [3.514, 7.81, 8.396], [1.307, 2.103, 7.67], [7.922, 7.313, 3.549], [7.441, 3.811, 9.775], [1.137, 6.74, 8.896], [1.779, 7.688, 6.443]], "Si": [[9.423, 4.386, 2.298], [7.65, 6.919, 7.664], [6.129, 0.274, 3.514], [8.522, 1.455, 5.32], [6.061, 3.305, 9.028], [8.653, 4.903, 9.653], [7.373, 3.143, 3.914], [5.089, 8.136, 8.435], [4.687, 0.854, 7.905], [6.351, 7.628, 3.802], [1.984, 8.379, 4.995], [0.809, 0.04, 4.05], [3.398, 4.579, 9.742], [5.301, 8.666, 1.276], [3.497, 1.072, 4.965], [8.05, 9.998, 1.189], [0.162, 1.563, 1.646], [1.937, 7.895, 8.054]], "Ta": [[1.304, 3.981, 7.89], [5.929, 5.236, 6.072], [9.712, 7.432, 2.854], [2.57, 4.36, 4.767], [3.386, 6.966, 2.215], [7.349, 0.049, 8.09]], "Ti": [[1.622, 0.81, 8.905], [1.209, 5.923, 0.322], [9.429, 4.967, 5.406]]}}, "run_times": ["a learned potential's quench at 7 K/ps in LAMMPS, 4 melts to a run, 4 runs (400 to 403 atoms): 3,385 to 4,172 s each on 4 vCPUs (AMD EPYC).", "a learned potential's quench of 6 small cells in LAMMPS (82 atoms): 286 s on 4 vCPUs (AMD EPYC).", "r²SCAN relaxation, 6 runs (77 to 82 atoms): 43 to 159 s each on 16 vCPUs (Intel Xeon).", "r²SCAN single point, 6 runs (77 to 82 atoms): 9 to 13 s each on 16 vCPUs (Intel Xeon).", "HSE06 single point, 6 runs (77 to 82 atoms): 20 to 73 s each on 16 vCPUs (Intel Xeon)."]}